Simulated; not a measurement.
{"series": "N₂ molecules in amorphous In₂O₃", "what_changes": "the site", "about": "These values are gathered from the members' own records, and the series may have further members that aren't given here. A pair of members is compared in the methods that have both. The methods disagree on it if two put it in opposite orders, each by more than any stated margin, and it's otherwise too close to tell if one is within that margin. Signs are counted likewise. A percentage is null where the mean size is within the margin. Agreement between methods doesn't show that they're right.", "quantities": [{"quantity": "the barrier of the lowest hop found at charge 0 (N₂ moves to another place), in eV", "methods_and_checks": ["Plane-wave PAW DFT in our DFT code, in periodic amorphous cells of about 72 metal atoms that a learned potential quenched and r²SCAN relaxed. r²SCAN found the structures, and the hybrids are single points there. DD-PBE0 has 1/ε∞ of exact exchange, and HISS is a double range-separated hybrid. Each site is an O that was chosen beside its cell's widest void. \"HSE06, relaxed\" is no single point, but has each structure converged again in HSE06. At each charge DFT relaxed starting structures about the site. Where a first round of those gave a form of the wanted sort, with an even number of electrons, a learned potential proposed more. The lowest form of that sort was taken, which needn't be the lowest in the cell. Where hops were searched, it then settled, step by step, into any lower minimum that it reaches with its charge kept, either over less than 0.2 eV or, if that minimum is no hop away, by a way no higher than its lowest hop. The film wasn't annealed about it. Only whole, neutral N₂ was searched. The first starts lay within about 3.5 Å of the chosen O, and were followed wherever they relaxed to. No dispersion correction was added, which would lower a molecule's energy in the film. Its turning and rattling are treated as harmonic vibrations, which is crude in a wide void. A hop moves the defect by over 1.5 Å, or changes which anions are bonded to each other. It keeps its charge all the way, and in r²SCAN has a barrier back of at least 0.15 eV. Ways on which the charge leaves for a band weren't aimed at, and don't count. A hop may only cross the void that it's in, and leaving that can take several times as much, so the lowest doesn't show how mobile it is. It starts beside its cell's widest void, so the barriers to leaving that are probably higher than those between narrower places. A hop's barrier is r²SCAN's highest saddle over the start, with no zero-point energy or correction for images. Where it has several, those within 0.1 eV of that one were tested too, and some lower ones, as where its prefactor is large. Its rate adds the waiting time over any of them that lengthens the wait by a quarter or more in some method. An untested one may still be the slowest. A rate is along that one way, and counts no time in any minimum but the start. A hop's end may fall further. A single hop may be undone, so these aren't the activation energies of diffusion. A hop is a site's lowest of its sort in r²SCAN, even where the defect would sooner ionise. A site has no value where none of that sort was converged, and may have none where its search suggests a lower one, so those that have one needn't be typical. Nor has it one in a method in which the hop is shallow, with a filled level at its start or a counted saddle over the conduction edge or within 0.3 eV of it. Of a site's hops that end with the same sort of bonds among anions, only the lowest counts, and none does where a lower way was left unjoined. At 14 sites of seven such defects in two compositions, r²SCAN's search was repeated with about twice the starts and paths. Two, of F and Cl in an O's place, found lower starts and hadn't ended. Of the others' 14 lowest barriers, eight stayed within 0.05 eV, and six fell, by 3 to 23%, so a lower hop is often missed. Converged again in cells four times as large, in r²SCAN at the lower cutoff, 13 barriers moved by 0.06 eV (root mean square; 4% of their mean), and one of them by about 20%. Another, which moves 26 atoms, didn't converge there. At the same structures, 94 r²SCAN barriers, none of them O₂'s, differed in VASP by 0.05 eV (root mean square; 4% of their mean), and the oxide ion's by 9%. Against the RPA at the same structures, 131 barriers of F, Cl, N₂ and the oxide ion differed by 8% in r²SCAN, 4% in HSE06, 5% in DD-PBE0 and 14% in HISS (root mean squares, over their mean of 1.3 eV). These defects' prefactors weren't tested, and nor was the harmonic approximation. We know of no measured barrier or rate that is surely this defect's, so these values are unchecked."], "members": [{"member": "cell 1, site 159", "r²SCAN": 0.62, "HSE06": 0.58, "DD-PBE0": 0.58, "HISS": 0.55, "HSE06, relaxed": 0.57}, {"member": "cell 3, site 151", "r²SCAN": 1.98, "HSE06": 1.93, "DD-PBE0": 1.93, "HISS": 1.91, "HSE06, relaxed": 1.91}, {"member": "cell 4, site 80", "note": "It starts from a lower form than the first search's, into which it settled.", "r²SCAN": 0.73, "HSE06": 0.45, "DD-PBE0": 0.46, "HISS": 0.2}, {"member": "cell 5, site 140", "r²SCAN": 1.75, "HSE06": 1.89, "DD-PBE0": 1.9, "HISS": 2.04, "HSE06, relaxed": 1.92}, {"member": "cell 6, site 127", "r²SCAN": 1.71, "HSE06": 1.65, "DD-PBE0": 1.66, "HISS": 1.62, "HSE06, relaxed": 1.65}, {"member": "cell 7, site 117", "r²SCAN": 1.33, "HSE06": 1.37, "DD-PBE0": 1.37, "HISS": 1.42, "HSE06, relaxed": 1.39}], "agreement": {"margin": 0.05, "all methods": {"on_each_member's_sign": {"agree": 6, "disagree": 0}, "on_each_pair's_order": {"agree": 12, "disagree": 2, "too_close_to_tell": 1}}, "HSE06 against r²SCAN": {"on_each_member's_sign": {"agree": 6, "disagree": 0}, "on_each_pair's_order": {"agree": 12, "disagree": 1, "too_close_to_tell": 2}, "mean_difference": -0.0417, "mean_absolute_difference_as_percent_of_the_mean_size": 7.5, "mean_absolute_difference_in_changes_between_members_as_percent_of_their_mean_size": 23.5}, "DD-PBE0 against r²SCAN": {"on_each_member's_sign": {"agree": 6, "disagree": 0}, "on_each_pair's_order": {"agree": 12, "disagree": 1, "too_close_to_tell": 2}, "mean_difference": -0.0367, "mean_absolute_difference_as_percent_of_the_mean_size": 7.4, "mean_absolute_difference_in_changes_between_members_as_percent_of_their_mean_size": 23.2}, "HISS against r²SCAN": {"on_each_member's_sign": {"agree": 6, "disagree": 0}, "on_each_pair's_order": {"agree": 12, "disagree": 2, "too_close_to_tell": 1}, "mean_difference": -0.0633, "mean_absolute_difference_as_percent_of_the_mean_size": 14.0, "mean_absolute_difference_in_changes_between_members_as_percent_of_their_mean_size": 45.3}, "HSE06, relaxed against r²SCAN": {"on_each_member's_sign": {"agree": 5, "disagree": 0}, "on_each_pair's_order": {"agree": 8, "disagree": 0, "too_close_to_tell": 2}, "mean_difference": 0.01, "mean_absolute_difference_as_percent_of_the_mean_size": 5.5, "mean_absolute_difference_in_changes_between_members_as_percent_of_their_mean_size": 19.1}}}, {"quantity": "the formation energy at charge 0, in eV", "methods_and_checks": ["Plane-wave PAW DFT in our DFT code, in periodic amorphous cells of about 72 metal atoms that a learned potential quenched and r²SCAN relaxed. r²SCAN found the structures, and the hybrids are single points there. DD-PBE0 has 1/ε∞ of exact exchange, and HISS is a double range-separated hybrid. Each site is an O that was chosen beside its cell's widest void. \"HSE06, relaxed\" is no single point, but has each structure converged again in HSE06. At each charge DFT relaxed starting structures about the site. Where a first round of those gave a form of the wanted sort, with an even number of electrons, a learned potential proposed more. The lowest form of that sort was taken, which needn't be the lowest in the cell. Where hops were searched, it then settled, step by step, into any lower minimum that it reaches with its charge kept, either over less than 0.2 eV or, if that minimum is no hop away, by a way no higher than its lowest hop. The film wasn't annealed about it. Only whole, neutral N₂ was searched. The first starts lay within about 3.5 Å of the chosen O, and were followed wherever they relaxed to. No dispersion correction was added, which would lower a molecule's energy in the film. Its turning and rattling are treated as harmonic vibrations, which is crude in a wide void. A formation energy counts from the free molecule at rest. A site that has no such form, as one that traps nothing, has no value. At 30 sites of ten such defects in three compositions, r²SCAN's search was repeated with up to twice the starts and other random shakes. Of their 55 forms, 51 kept their energy within 0.05 eV. The other four differed by 0.3 to 0.5 eV (20 to 35% of r²SCAN's mean gap), two each way, so a search can miss a lower form. In cells four times as large, relaxed again in r²SCAN at the lower cutoff and with no new search, 55 formation energies moved by 0.13 eV, and 39 levels by 0.12 (root mean squares; both about 9% of that gap). Those of charged added O, of two holes and of two trapped electrons moved by up to 0.5. At the same structures, 16 r²SCAN levels differed in VASP by 0.04 eV, and 47 formation energies by 0.08 (root mean squares; 3 and 6% of that gap). No energy or level of this defect in an amorphous film was compared with a measurement, so those and their trends with composition are unchecked."], "members": [{"member": "cell 1, site 159", "r²SCAN": 1.1, "HSE06": 1.41, "DD-PBE0": 1.4, "HISS": 1.21, "HSE06, relaxed": 1.42}, {"member": "cell 2, site 115", "r²SCAN": 1.12, "HSE06": 1.54, "DD-PBE0": 1.52, "HISS": 1.45, "HSE06, relaxed": 1.54}, {"member": "cell 3, site 151", "r²SCAN": 1.43, "HSE06": 1.79, "DD-PBE0": 1.78, "HISS": 1.65, "HSE06, relaxed": 1.78}, {"member": "cell 4, site 80", "note": "A form of it settled lower while its hops were searched.", "r²SCAN": 1.17, "HSE06": 1.56, "DD-PBE0": 1.56, "HISS": 1.39}, {"member": "cell 5, site 140", "r²SCAN": 1.3, "HSE06": 1.65, "DD-PBE0": 1.64, "HISS": 1.49, "HSE06, relaxed": 1.68}, {"member": "cell 6, site 127", "r²SCAN": 0.76, "HSE06": 1.11, "DD-PBE0": 1.1, "HISS": 0.96, "HSE06, relaxed": 1.11}, {"member": "cell 7, site 117", "r²SCAN": 0.75, "HSE06": 1.15, "DD-PBE0": 1.13, "HISS": 1.09, "HSE06, relaxed": 1.12}], "agreement": {"margin": 0.05, "all methods": {"on_each_member's_sign": {"agree": 7, "disagree": 0}, "on_each_pair's_order": {"agree": 17, "disagree": 0, "too_close_to_tell": 4}}, "HSE06 against r²SCAN": {"on_each_member's_sign": {"agree": 7, "disagree": 0}, "on_each_pair's_order": {"agree": 18, "disagree": 0, "too_close_to_tell": 3}, "mean_difference": 0.369, "mean_absolute_difference_as_percent_of_the_mean_size": 33.8, "mean_absolute_difference_in_changes_between_members_as_percent_of_their_mean_size": 14.7}, "DD-PBE0 against r²SCAN": {"on_each_member's_sign": {"agree": 7, "disagree": 0}, "on_each_pair's_order": {"agree": 18, "disagree": 0, "too_close_to_tell": 3}, "mean_difference": 0.357, "mean_absolute_difference_as_percent_of_the_mean_size": 32.8, "mean_absolute_difference_in_changes_between_members_as_percent_of_their_mean_size": 13.8}, "HISS against r²SCAN": {"on_each_member's_sign": {"agree": 7, "disagree": 0}, "on_each_pair's_order": {"agree": 17, "disagree": 0, "too_close_to_tell": 4}, "mean_difference": 0.23, "mean_absolute_difference_as_percent_of_the_mean_size": 21.1, "mean_absolute_difference_in_changes_between_members_as_percent_of_their_mean_size": 31.0}, "HSE06, relaxed against r²SCAN": {"on_each_member's_sign": {"agree": 6, "disagree": 0}, "on_each_pair's_order": {"agree": 13, "disagree": 0, "too_close_to_tell": 2}, "mean_difference": 0.365, "mean_absolute_difference_as_percent_of_the_mean_size": 33.9, "mean_absolute_difference_in_changes_between_members_as_percent_of_their_mean_size": 12.1}}}]}